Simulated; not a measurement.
{"property": "nucleation of a metal on a surface: a small cluster", "metal": "Ir", "atoms": 2, "substrate": "Ge(100)-(2×1), with one H on each dimer atom", "series": ["Ir clusters on Ge(100)-(2×1), with one H on each dimer atom, by the number of atoms", "Clusters of 2 atoms on Ge(100)-(2×1), with one H on each dimer atom, by the metal", "Clusters of 2 Ir atoms, by the substrate"], "slab": "The slab was cut from the bulk crystal, with 7 atomic layers and an H-capped back. The lowest 2 layers and their H are held. Its cell has 80 atoms.", "method": "Plane-wave PAW DFT, with a dipole correction, a 2×2 k-mesh shifted off Γ and 0.03 eV of Gaussian smearing, from which the energies are extrapolated to none. r²SCAN+rVV10 (cutoff 570 eV) chose the structures. PBEsol (510 eV) and rev-vdW-DF2 (510 eV) relaxed those again wherever they give a value, with no wider search. All are on r²SCAN+rVV10's lattice. HSE06+D3(BJ) (510 eV) gives single points on r²SCAN+rVV10's structures. In the DFT code each final energy had a search for lower electronic states with collinear spins, which doesn't try every magnetic order. There is no spin–orbit, zero-point or thermal term, and no vibrations were calculated. The free atom is in each method's lowest state, which needn't be the real atom's.", "search": "The learned potentials PET-MAD-S v1.6.0 and PET-OMat-S v1.0.0 (with D3) and a third one relaxed 486 random, grown and altered starts, some of them as deep as the lone adatom, and any that split or came within 4.3 Å of its periodic image was dropped. r²SCAN+rVV10 at 450 eV on a 1×1 k-mesh shifted off Γ began to relax 15 of their low structures, and went on with 5, of which 2 had the full settings. A potential also chose some of the relaxations' steps, but every structure here ends on DFT's own forces (at most 0.06 eV/Å, or 0.08 in the other relaxed methods). The lone adatom was relaxed from a structure that another search had found.", "definitions": "On the learned potentials most of this metal's clusters break bonds of this surface, so flat and heaped ones aren't compared. The energies are of the lowest structure that was met by relaxing clusters onto the surface, and include any reaction, so the binding against free atoms is only a lower bound. A positive binding is a gain.", "known_errors": "This method missed our own marks against measurements. In r²SCAN+rVV10, dimers' binding on metals had a median error of 47% (0.09 eV; always guessing the measured median gives 34%), too strong in 6 of 14, with the right sign in 10 of 11 changes over 0.1 eV. Lone atoms' binding, nearly all on metals, had a median error of 26% (0.53 eV; always guessing the measured median gives 15%), too strong in 21 of 26, with the right sign in 48 of 62 changes over 0.1 eV. Whether the flat cluster of six is the lower gave the observed wetting in 50 of 59 pairs, and wrongly said 'wets' in 9 and 'does not wet' in 0, while guessing that metals alone are wetted gets 50. No nitride, silica or passivated face was among these. A search of twice the effort from another seed, on 5 random pairs of this sort, ended over 0.1 eV lower for 3 of 10 structures and as much higher for 1 (by at most 0.6 eV, or 4% of that one's binding against free atoms).", "doubts": ["Some of these results are doubtful; see the notes after them."], "energies_eV": {"binding per atom, against lone adatoms": {"r²SCAN+rVV10": 0.63, "PBEsol": 0.58, "rev-vdW-DF2": 0.37, "HSE06+D3(BJ)": 0.78}, "energy per atom over the bulk metal": {"r²SCAN+rVV10": 1.3, "PBEsol": 1.14, "rev-vdW-DF2": 1.1}, "binding per atom, against free atoms": {"r²SCAN+rVV10": 6.28, "PBEsol": 7.23, "rev-vdW-DF2": 6.61, "HSE06+D3(BJ)": 6.0}}, "agreement_on_the_sign": {"binding per atom, against lone adatoms": "all 4 methods agree"}, "structures_in_r²SCAN+rVV10": {"surface_cell_ang": [[11.31, 0.0], [0.0, 11.31]], "lowest": {"shape": "a line", "distances_between_neighbours_ang": [2.86], "each_atom's_nearest_in_the_slab_ang": ["H 1.61, Ge 2.32, Ge 2.37, Ge 2.50, Ge 2.50", "H 1.54, Ge 2.41, Ge 2.46, Ge 2.60, Ge 2.68, Ge 2.73"], "heights_over_the_clean_slab's_highest_atom_but_H_ang": [0.16, -0.22], "slab_bonds_parted": {"Ge–Ge": 3, "Ge–H": 2}, "largest_move_of_a_slab_atom_but_H_ang": 2.5, "bader_charge_e": -1.05, "atoms'_Hirshfeld_moments_muB": [0.0, 0.0], "moment_of_the_cell_muB": 0.0, "highest_filled_and_lowest_empty_level_on_the_mesh_from_the_vacuum_eV": [-5.01, -4.22], "binding_within_the_cluster_lifted_off_and_frozen_eV": 2.29, "binding_of_that_frozen_cluster_to_the_slab_eV": 10.26, "distance_to_its_periodic_image_ang": 9.0, "atoms_from_its_middle_ang": ["Ir 0.75 -1.21 0.19", "Ir -0.75 1.21 -0.19"], "nearest_slab_atoms_ang": ["H -0.06 2.16 0.82", "H 2.02 -0.86 1.12", "Ge -0.87 -0.38 1.62", "Ge 1.69 0.55 -1.10", "Ge -2.98 2.22 -0.15", "Ge 2.32 -3.14 0.20", "Ge -1.01 -2.33 -1.18", "Ge -1.14 3.50 -1.35", "Ge 0.19 1.92 -2.65"]}}, "states_in_HSE06+D3(BJ)": {"lowest": {"moment_of_the_cell_muB": 0.0, "highest_filled_and_lowest_empty_level_on_the_mesh_from_the_vacuum_eV": [-5.14, -4.03]}, "clean slab": {"band_edges_from_the_vacuum_on_a_2x2_mesh_through_Gamma_eV": [-5.07, -3.34]}}, "lone_adatom": {"binding_against_the_free_atom_eV": {"r²SCAN+rVV10": 5.65, "PBEsol": 6.65, "rev-vdW-DF2": 6.24, "HSE06+D3(BJ)": 5.22}, "in_r²SCAN+rVV10": {"each_atom's_nearest_in_the_slab_ang": ["H 1.61, Ge 2.20, Ge 2.43, Ge 2.44, Ge 2.53"], "heights_over_the_clean_slab's_highest_atom_but_H_ang": [0.06], "slab_bonds_parted": {"Ge–Ge": 3, "Ge–H": 1}, "largest_move_of_a_slab_atom_but_H_ang": 2.06, "bader_charge_e": -0.74, "atoms'_Hirshfeld_moments_muB": [0.0], "moment_of_the_cell_muB": 0.0, "work_function_eV": 4.77}}, "free_atom's_unpaired_electrons": {"r²SCAN+rVV10": 3.0, "PBEsol": 3.0, "rev-vdW-DF2": 3.0, "HSE06+D3(BJ)": 3.0}, "bulk_metal_cohesive_energy_eV": {"r²SCAN+rVV10": 7.58, "PBEsol": 8.38, "rev-vdW-DF2": 7.71}, "clean_slab_in_r²SCAN+rVV10": {"band_edges_from_the_vacuum_on_a_2x2_mesh_through_Gamma_eV": [-4.9, -3.54]}, "notes_on_the_results": {"doubts": ["On the learned potentials, bonds of the slab parted under 100% of the clusters of four that were let down on it. Such structures are many, so a lower one may well have been missed, for the lone adatom too."]}, "run_times": ["relaxations with a learned potential, and not DFT, 3 runs (81 to 82 atoms): 12 to 19 s each on one shared H100.", "search for a cluster's structures on the learned potential PET-MAD-S v1.6.0, 2 runs (81 to 82 atoms): 349 to 1,223 s each on 8 vCPUs (AMD EPYC, Intel Xeon).", "search for a cluster's structures on the learned potential PET-OMat-S v1.0.0, 2 runs (81 to 82 atoms): 430 to 621 s each on 8 vCPUs (AMD EPYC).", "r²SCAN+rVV10 points of a first look at a cluster, in the DFT code, 11 runs (81 to 82 atoms): 226 to 350 s each on 8 vCPUs (AMD EPYC 9755).", "r²SCAN+rVV10 points of a first look at a cluster (first steps chosen on PET-MAD-S v1.6.0, corrected to them), in the DFT code, 3 runs (81 to 82 atoms): 218 to 1,974 s each on 8 vCPUs (AMD EPYC 9755, Intel Xeon).", "r²SCAN+rVV10 points of a first look at a cluster (first steps chosen on PET-OMat-S v1.0.0, corrected to them), in the DFT code, 2 runs (81 to 82 atoms): 300 to 304 s each on 8 vCPUs (AMD EPYC 9755).", "r²SCAN+rVV10 points that relax a cluster (first steps chosen on PET-OMat-S v1.0.0, corrected to them), in the DFT code (82 atoms): 80 s on 8 vCPUs (AMD EPYC).", "r²SCAN+rVV10 points that relax a cluster, with the search for lower states (first steps chosen on PET-OMat-S v1.0.0, corrected to them), in the DFT code (82 atoms): 430 s on 16 vCPUs (AMD EPYC).", "search for a cluster's structures at the lone adatom's depth, on the learned potential PET-MAD-S v1.6.0, 2 runs (82 atoms): 156 to 216 s each on 16 vCPUs (AMD EPYC).", "search for a cluster's structures at the lone adatom's depth, on the learned potential PET-OMat-S v1.0.0, 2 runs (82 atoms): 120 to 176 s each on 16 vCPUs (AMD EPYC).", "r²SCAN+rVV10 points of a first look at a cluster (first steps chosen on PET-MAD-S v1.6.0, corrected to them), in the DFT code, 3 runs (82 atoms): 27 to 48 s each on one H100.", "r²SCAN+rVV10 points of a first look at a cluster (first steps chosen on PET-OMat-S v1.0.0, corrected to them), in the DFT code, 4 runs (82 atoms): 23 to 35 s each on one H100.", "r²SCAN+rVV10 points that relax a cluster (first steps chosen on PET-OMat-S v1.0.0, corrected to them), in the DFT code, 2 runs (82 atoms): 18 to 31 s each on one H100.", "r²SCAN+rVV10 points that relax a cluster (first steps chosen on PET-MAD-S v1.6.0, corrected to them), in the DFT code, 2 runs (82 atoms): 35 to 39 s each on one H100.", "r²SCAN+rVV10 points that relax a cluster, with the search for lower states (first steps chosen on PET-MAD-S v1.6.0, corrected to them), in the DFT code (82 atoms): 47 s on one H100.", "PBEsol points that relax a cluster, with the search for lower states (first steps chosen on PET-MAD-S v1.6.0, corrected to them), in the DFT code (82 atoms): 22 s on one H100.", "rev-vdW-DF2 points that relax a cluster, with the search for lower states (first steps chosen on PET-MAD-S v1.6.0, corrected to them), in the DFT code (82 atoms): 39 s on one H100.", "HSE06+D3(BJ) single point of a cluster on its slab, with the search for lower states, in the DFT code, 2 runs (81 to 82 atoms): 53 to 54 s each on one H100.", "r²SCAN+rVV10 single points of a cluster lifted off its slab, with the search for lower states, in the DFT code (2 atoms): 17 s on one H100.", "r²SCAN+rVV10 relaxation of a clean slab (80 atoms): 316 s on 16 vCPUs (AMD EPYC 9755).", "test of whether clusters break a slab's bonds, on the learned potential PET-MAD-S v1.6.0 (84 atoms): 213 s on 4 vCPUs (Intel Xeon).", "test of whether clusters break a slab's bonds, on the learned potential PET-OMat-S v1.0.0 (84 atoms): 149 s on 4 vCPUs (Intel Xeon).", "drawing of a cluster's random starts, 5 runs (81 to 83 atoms): 2 to 3 s each on 4 vCPUs (AMD EPYC).", "r²SCAN+rVV10 points that relax a cluster, in the DFT code, 4 runs (81 atoms): 77 to 118 s each on 8 vCPUs (AMD EPYC 9755).", "r²SCAN+rVV10 points that relax a cluster, with the search for lower states, in the DFT code, 2 runs (81 atoms): 531 to 793 s each on 16 vCPUs (Intel Xeon).", "PBEsol relaxation of a clean slab, 2 runs (80 atoms): 43 to 98 s each on 16 vCPUs (AMD EPYC, AMD EPYC 9755).", "PBEsol points that relax a cluster, with the search for lower states, in the DFT code (81 atoms): 315 s on 16 vCPUs (Intel Xeon).", "rev-vdW-DF2 relaxation of a clean slab, 2 runs (80 atoms): 25 to 334 s each on 16 vCPUs (AMD EPYC, Intel Xeon).", "rev-vdW-DF2 points that relax a cluster, with the search for lower states, in the DFT code (81 atoms): 864 s on 16 vCPUs (Intel Xeon).", "HSE06+D3(BJ) single point of a cluster on its slab, with the search for lower states, in the DFT code (81 atoms): 2,005 s on 32 vCPUs (Intel Xeon).", "r²SCAN+rVV10 points that relax a cluster, with the search for lower states, in the DFT code (81 atoms): 21 s on one H100.", "PBEsol points that relax a cluster, with the search for lower states, in the DFT code (81 atoms): 21 s on one H100.", "rev-vdW-DF2 points that relax a cluster, with the search for lower states, in the DFT code (81 atoms): 20 s on one H100.", "r²SCAN+rVV10 single point of a clean slab, with the search for lower states, in the DFT code (80 atoms): 331 s on 16 vCPUs (Intel Xeon).", "r²SCAN+rVV10 states of a free atom in the DFT code (1 atoms): 242 s on 8 vCPUs (AMD EPYC).", "r²SCAN+rVV10 relaxation of a bulk metal in the DFT code (1 atoms): 12 s on 8 vCPUs (AMD EPYC).", "r²SCAN+rVV10 single point of a clean slab, for its band edges, in the DFT code (80 atoms): 12 s on 32 vCPUs (Intel Xeon).", "PBEsol single point of a clean slab, with the search for lower states, in the DFT code (80 atoms): 71 s on 16 vCPUs (AMD EPYC 9R45).", "PBEsol states of a free atom in the DFT code (1 atoms): 33 s on 8 vCPUs (AMD EPYC).", "PBEsol relaxation of a bulk metal in the DFT code (1 atoms): 8 s on 8 vCPUs (AMD EPYC).", "rev-vdW-DF2 single point of a clean slab, with the search for lower states, in the DFT code (80 atoms): 356 s on 16 vCPUs (Intel Xeon).", "rev-vdW-DF2 states of a free atom in the DFT code (1 atoms): 81 s on 8 vCPUs (AMD EPYC).", "rev-vdW-DF2 relaxation of a bulk metal in the DFT code (1 atoms): 10 s on 8 vCPUs (AMD EPYC).", "HSE06+D3(BJ) single point of a clean slab, with the search for lower states, in the DFT code (80 atoms): 2,283 s on 32 vCPUs (AMD EPYC 9755).", "HSE06+D3(BJ) states of a free atom in the DFT code (1 atoms): 86 s on 8 vCPUs (AMD EPYC).", "HSE06+D3(BJ) single point of a clean slab, for its band edges, in the DFT code (80 atoms): 117 s on 32 vCPUs (AMD EPYC 9755)."]}